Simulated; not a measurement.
{"formula": "LaAg3In2", "space_group": "Cmmm", "property": "Bader charges", "method": {"name": "r²SCAN, with Bader's analysis of the density", "program": "our DFT code", "known_error": "In our tests on over 100 crystals, our DFT code's and VASP's mean charges of an element differed by 0.01 e in the median, and by about 0.3 e at most, in perchlorates, where our DFT code's match a calculation with all the electrons."}, "notes": ["A Bader charge is not an oxidation state: in a salt it's usually smaller, and in an alloy it also counts how the atoms share the space.", "Our own script averages the atoms' charges, and gives any maximum of the density on a bond between two like atoms of a non-metal or metalloid to those atoms.", "Electrons between the atoms, as in an electride, count as an atom's unless the density has a maximum there."], "structure": {"cell": {"a": 5.901, "b": 9.803, "c": 4.701}, "sites": [["La", "2a", 0, 0, 0], ["Ag", "2c", 0.5, 0, 0.5], ["Ag", "4i", 0, 0.3398, 0], ["In", "4f", 0.25, 0.25, 0.5]], "relaxed_in": "r²SCAN", "starting_structure": "a guess, made by putting other elements into another crystal's structure, and relaxing or resizing it with learned potentials"}, "values": {"mean_charges_e": {"La": 1.52, "Ag": -0.46, "In": -0.07}, "mean_basin_volumes_Å3": {"La": 24.9, "Ag": 21.2, "In": 23.7}}, "ground_state": {"method": "r²SCAN", "program": "our DFT code", "energy_above_hull_meV_per_atom": 4, "magnetic_order": "none"}, "run_times": {"this_property": ["Our DFT code, r²SCAN single point with Bader charges (6 atoms, 672 k-points): 16 s on 4 vCPUs (AMD EPYC)."]}}